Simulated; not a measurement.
{"subject": "Diffusion of Cu's own atoms along the coincidence interface of Cu(111) with N-terminated wurtzite AlN(000-1)", "series": ["Solutes and the host's own atoms diffusing along the coincidence interface of Cu(111) with N-terminated wurtzite AlN(000-1), in which the moving element changes", "Diffusion of the host's own atoms along interfaces of Cu (fcc), in which the liner or cap changes"], "method": "Plane-wave PAW r²SCAN, at a cutoff of 510 eV, with no spin–orbit coupling, zero-point energy, tunnelling or entropy. The periodic cell has 160 sites and one defect, 9.1 Å from its images. Its size is fixed, as are the atoms at its second interface, 14.5 Å away through the Cu and 10.2 Å on the other side. The perfect crystal's cell has 108 sites, and meshes that are about as dense. A learned potential proposed the defect's forms and the hops between them, some of several atoms at once, from 4.5 Å into the Cu, where heights are negative, to 1.0 Å beyond the interface. An optimiser of ours then relaxed on r²SCAN's forces the forms that might be lowest, and the forms and saddles of the lowest routes, aiming at 0.03 eV/Å, on 6 k-points and with a Gaussian smearing of 0.25 eV. Those runs had no spin. Each relaxed hop was traced from end to end, in steps that move no atom by more than about 1 Å, so a short one may have no points but its ends and its top. No frequencies were calculated. Each energy is a single point on 34 k-points, with a search for lower electronic states, extrapolated from a smearing of 0.15 eV. There the program solves a few k-points and interpolates to the rest, and the search's trials take a coarser mesh. The other methods are such single points on r²SCAN's deciding structures, on 34 k-points, scaled to their own volume of Cu: PBEsol (480 eV, lengths × 0.9964) and RPBE (480 eV, lengths × 1.0269). Lengths, charges and moments are r²SCAN's. A route is a chain of hops that carries the defect on without end, at least partly along the named direction, and its migration barrier is its highest point over that defect's lowest form. An activation energy adds the cost of forming that defect, with the host's atoms taken from or given to the perfect crystal.", "known_errors": "In random cases without a gap, a second search, twice as hard and on another potential, changed the easiest direction's value by 0.03 eV on average (2% of the mean value), and by over 0.1 eV in 4 of 32, and the other direction's by 0.02 eV on average (1% of the mean value), and by over 0.1 eV in 3 of 32. In tests, mostly of metals' grain boundaries, a new search in a cell of about twice the area changed the easiest direction's value by 0.15 eV on average (8% of the mean value), and by over 0.1 eV in 7 of 12, and the other direction's by 0.13 eV on average (6% of the mean value), and by over 0.1 eV in 3 of 11. One ordered boundary or interface at 0 K isn't a real one, which is more disordered and has many routes.", "lab_check": "This sort missed its lab check, of activation energies along wires' interfaces. Differences between liners or caps were off by 0.39 eV, or 128% of their measured size. Real liners and caps are often amorphous, and ours are crystals.", "clean_interface": {"method": "r²SCAN", "surface_cells_of_wire_and_partner": [13, 9], "angle_between_their_shortest_lattice_vectors_deg": 13.9, "wire_strain_percent": 0, "partner_principal_strains_percent": [-2.2, -2.2], "wire_thickness_A": 14.5, "partner_thickness_A": 10.3, "wire_atoms_in_a_full_layer": 13, "wire_atoms_added_at_the_interface": -3, "wires_outer_layers": [{"atoms": 10, "spacing_from_the_partners_first_layer_A": 1.85}], "pairs_across_the_interface": {"Cu-Al": {"shortest_A": 2.76, "within_3.04_A": {"pairs_per_nm2": 25.0, "mean_A": 2.9}}, "Cu-N": {"shortest_A": 1.92, "within_2.44_A": {"pairs_per_nm2": 16.7, "mean_A": 2.06}}}, "work_of_parting_one_layer_within_the_wire_J_m2": 3.4, "found_by": "learned potentials' searches over translations and the number of the wire's atoms, with the lowest forms relaxed in r²SCAN. The orientation and termination were chosen, and the interface was kept sharp."}, "in_the_perfect_crystal": [{"defect": "the Cu vacancy", "searched": {"PET-MAD": {"starts": 5, "forms": 1, "paths": 1}, "r²SCAN": {"forms": 1, "paths": 1}}, "forms": [{"form": "A", "emptiest_Cu_site_before_it_was_emptied": {"neighbours_A": {"Cu": [2.53, 2.53, 2.53, 2.53, 2.53, 2.53, 2.53, 2.53, 2.53, 2.53, 2.53, 2.53]}, "next_atom_beyond_those_A": 3.58, "Voronoi_volume_A3": 11.4}, "nearest_atom_to_that_site_now_A": 2.5, "over_the_lowest_form_eV": {"r²SCAN": 0.0}}], "formation_energy_eV": {"r²SCAN": 1.16, "PBEsol": 1.26, "RPBE": 1.01}, "main_hops": [{"hop": 1, "between_forms": ["A", "A"], "atoms_that_move_A": [["Cu", 2.47]], "Cu_at_the_top": {"neighbours_A": {"Cu": [2.34, 2.34, 2.34, 2.34, 2.71, 2.72, 2.72, 2.72]}, "next_atom_beyond_those_A": 3.31, "Voronoi_volume_A3": 14.4, "Bader_charge_e": 0.08}, "top_over_its_two_ends_eV": {"r²SCAN": [0.8, 0.8]}, "top_over_the_lowest_form_eV": {"r²SCAN": 0.8}}], "lowest_route_in_any_direction": {"hops_in_a_repeat": 1, "repeat_A": 2.53, "highest_hop": 1, "migration_barrier_eV": {"r²SCAN": 0.8, "PBEsol": 0.81, "RPBE": 0.69}}}, {"defect": "the Cu interstitial", "searched": {"PET-MAD": {"starts": 36, "forms": 2, "paths": 381}, "r²SCAN": {"forms": 1, "paths": 1, "further_tops_looked_at": 4}}, "forms": [{"form": "A", "Cu_atom_farthest_off_a_site": {"neighbours_A": {"Cu": [2.1, 2.23, 2.23, 2.23, 2.23, 2.5, 2.64, 2.64, 2.64, 2.64]}, "next_atom_beyond_those_A": 3.61, "Voronoi_volume_A3": 10.1, "from_the_nearest_Cu_site_A": 1.05, "Bader_charge_e": -0.12}, "host_atoms_well_off_their_sites": 2, "over_the_lowest_form_eV": {"r²SCAN": 0.0}}], "formation_energy_eV": {"r²SCAN": 3.5, "PBEsol": 3.63, "RPBE": 3.05}, "main_hops": [{"hop": 1, "between_forms": ["A", "A"], "atoms_that_move_A": [["Cu", 1.7], ["Cu", 1.7], ["Cu", 1.02], ["Cu", 1.01]], "Cu_at_the_top": {"neighbours_A": {"Cu": [2.13, 2.14, 2.21, 2.21, 2.32, 2.32, 2.59, 2.59]}, "next_atom_beyond_those_A": 3.11, "Voronoi_volume_A3": 10.1, "Bader_charge_e": -0.12}, "top_over_its_two_ends_eV": {"r²SCAN": [0.13, 0.13]}, "top_over_the_lowest_form_eV": {"r²SCAN": 0.13}}], "lowest_route_in_any_direction": {"hops_in_a_repeat": 2, "repeat_A": 7.15, "highest_hop": 1, "migration_barrier_eV": {"r²SCAN": 0.13, "PBEsol": 0.14, "RPBE": 0.12}}}], "at_the_interface": [{"defect": "the Cu vacancy", "searched": {"PET-MAD": {"starts": 41, "forms": 12, "paths": 69}, "r²SCAN": {"forms": 8, "paths": 3, "further_tops_looked_at": 1}}, "forms": [{"form": "A", "emptiest_Cu_site_before_it_was_emptied": {"height_A": -0.8, "neighbours_A": {"N": [2.41, 2.41, 2.41], "Cu": [2.44, 2.44, 2.44, 2.55, 2.55, 2.55], "Al": [2.88, 2.88, 2.88]}, "next_atom_beyond_those_A": 3.63, "Voronoi_volume_A3": 13.0}, "nearest_atom_to_that_site_now_A": 2.3, "over_the_lowest_form_eV": {"r²SCAN": 0.0}}, {"form": "B", "emptiest_Cu_site_before_it_was_emptied": {"height_A": -0.92, "neighbours_A": {"N": [1.98]}, "next_atom_beyond_those_A": 2.42, "Voronoi_volume_A3": 12.8}, "nearest_atom_to_that_site_now_A": 1.71, "over_the_lowest_form_eV": {"r²SCAN": 0.26}}, {"form": "C", "emptiest_Cu_site_before_it_was_emptied": {"height_A": -2.9, "neighbours_A": {"Cu": [2.42, 2.5, 2.51, 2.51, 2.51, 2.53, 2.55, 2.55, 2.55, 2.55, 2.57]}, "next_atom_beyond_those_A": 3.43, "Voronoi_volume_A3": 12.1}, "nearest_atom_to_that_site_now_A": 2.12, "over_the_lowest_form_eV": {"r²SCAN": 0.76}}, {"form": "D", "emptiest_Cu_site_before_it_was_emptied": {"height_A": -2.97, "neighbours_A": {"Cu": [2.39, 2.49, 2.5, 2.5, 2.5, 2.5, 2.52, 2.54, 2.55, 2.55, 2.57]}, "next_atom_beyond_those_A": 3.38, "Voronoi_volume_A3": 11.7}, "nearest_atom_to_that_site_now_A": 2.2, "over_the_lowest_form_eV": {"r²SCAN": 0.78}}, {"form": "E", "emptiest_Cu_site_before_it_was_emptied": {"height_A": -2.93, "neighbours_A": {"Cu": [2.43, 2.49, 2.5, 2.51, 2.51, 2.53, 2.53, 2.54, 2.55, 2.55, 2.61]}, "next_atom_beyond_those_A": 3.38, "Voronoi_volume_A3": 11.9}, "nearest_atom_to_that_site_now_A": 2.42, "over_the_lowest_form_eV": {"r²SCAN": 0.8}}, {"form": "F", "emptiest_Cu_site_before_it_was_emptied": {"height_A": -0.96, "neighbours_A": {"N": [1.92]}, "next_atom_beyond_those_A": 2.39, "Voronoi_volume_A3": 14.1}, "nearest_atom_to_that_site_now_A": 1.92, "over_the_lowest_form_eV": {"r²SCAN": 0.92}}, {"form": "G", "emptiest_Cu_site_before_it_was_emptied": {"height_A": -2.92, "neighbours_A": {"Cu": [2.49, 2.49, 2.49, 2.49, 2.49, 2.49, 2.54, 2.54, 2.54, 2.57, 2.57, 2.57]}, "next_atom_beyond_those_A": 3.6, "Voronoi_volume_A3": 11.3}, "nearest_atom_to_that_site_now_A": 2.33, "host_atoms_well_off_their_sites": 2, "over_the_lowest_form_eV": {"r²SCAN": 1.07}}], "formation_energy_eV": {"r²SCAN": 0.42, "PBEsol": 0.5, "RPBE": 0.12}, "main_hops": [{"hop": 1, "between_forms": ["A", "B"], "atoms_that_move_A": [["Cu", 1.57]], "Cu_at_the_top": {"height_A": -0.86, "neighbours_A": {"N": [1.98], "Cu": [2.35]}, "next_atom_beyond_those_A": 2.6, "Voronoi_volume_A3": 15.2, "Bader_charge_e": 0.35}, "top": "Its higher end, as no barrier was found between the two.", "top_over_its_two_ends_eV": {"r²SCAN": [0.26, 0.0]}, "top_over_the_lowest_form_eV": {"r²SCAN": 0.26}}, {"hop": 2, "between_forms": ["B", "F"], "atoms_that_move_A": [["Cu", 2.74]], "Cu_at_the_top": {"height_A": -0.75, "neighbours_A": {"N": [2.07, 2.48, 2.71], "Cu": [2.42, 2.46, 2.5, 2.61, 2.7], "Al": [2.72, 2.8]}, "next_atom_beyond_those_A": 3.04, "Voronoi_volume_A3": 13.6}, "top_over_its_two_ends_eV": {"r²SCAN": [0.69, 0.02]}, "top_over_the_lowest_form_eV": {"r²SCAN": 0.95}}, {"hop": 3, "between_forms": ["F", "F"], "atoms_that_move_A": [["Cu", 2.73]], "Cu_at_the_top": {"height_A": -0.8, "neighbours_A": {"N": [2.06, 2.4], "Cu": [2.42, 2.54, 2.61, 2.69], "Al": [2.53]}, "next_atom_beyond_those_A": 2.89, "Voronoi_volume_A3": 14.4, "Bader_charge_e": 0.39}, "top_over_its_two_ends_eV": {"r²SCAN": [0.19, 0.19]}, "top_over_the_lowest_form_eV": {"r²SCAN": 1.11}}], "lowest_route_along_[-101]": {"hops_in_a_repeat": 5, "repeat_A": {"[-101]": 6.32, "[1-21]": 6.57}, "highest_hop": 3, "migration_barrier_eV": {"r²SCAN": 1.11, "PBEsol": 1.03, "RPBE": 1.29}}, "lowest_route_along_[1-21]": {"hops_in_a_repeat": 5, "repeat_A": {"[-101]": 6.32, "[1-21]": 6.57}, "highest_hop": 3, "migration_barrier_eV": {"r²SCAN": 1.11, "PBEsol": 1.03, "RPBE": 1.29}}}, {"defect": "the Cu interstitial", "searched": {"PET-MAD": {"starts": 157, "forms": 28, "paths": 800}, "r²SCAN": {"forms": 7, "paths": 5, "further_tops_looked_at": 35}}, "forms": [{"form": "A", "Cu_atom_farthest_off_a_site": {"height_A": -0.88, "neighbours_A": {"N": [2.32, 2.33], "Cu": [2.37, 2.44, 2.49, 2.52, 2.52, 2.53, 2.54, 2.65], "Al": [2.66]}, "next_atom_beyond_those_A": 3.01, "Voronoi_volume_A3": 11.7, "from_the_nearest_Cu_site_A": 1.61, "Bader_charge_e": 0.25}, "host_atoms_well_off_their_sites": 3, "over_the_lowest_form_eV": {"r²SCAN": 0.0}}, {"form": "B", "Cu_atom_farthest_off_a_site": {"height_A": -0.82, "neighbours_A": {"Cu": [2.39, 2.4, 2.4, 2.55, 2.55, 2.55, 2.82, 2.82, 2.82], "N": [2.48, 2.48, 2.48], "Al": [2.94, 2.94, 2.94]}, "next_atom_beyond_those_A": 3.64, "Voronoi_volume_A3": 11.7, "from_the_nearest_Cu_site_A": 1.58, "Bader_charge_e": 0.28}, "host_atoms_well_off_their_sites": 7, "over_the_lowest_form_eV": {"r²SCAN": 0.14}}, {"form": "C", "Cu_atom_farthest_off_a_site": {"height_A": -0.9, "neighbours_A": {"N": [2.15, 2.61], "Cu": [2.36, 2.48, 2.52, 2.52, 2.53, 2.53, 2.6, 2.69], "Al": [2.71]}, "next_atom_beyond_those_A": 3.03, "Voronoi_volume_A3": 11.7, "from_the_nearest_Cu_site_A": 1.44, "Bader_charge_e": 0.26}, "host_atoms_well_off_their_sites": 8, "over_the_lowest_form_eV": {"r²SCAN": 0.21}}, {"form": "D", "Cu_atom_farthest_off_a_site": {"height_A": -0.9, "neighbours_A": {"N": [2.3, 2.33], "Cu": [2.37, 2.37, 2.49, 2.5, 2.53, 2.56, 2.63], "Al": [2.59]}, "next_atom_beyond_those_A": 3.16, "Voronoi_volume_A3": 12.3, "from_the_nearest_Cu_site_A": 1.59, "Bader_charge_e": 0.25}, "host_atoms_well_off_their_sites": 5, "over_the_lowest_form_eV": {"r²SCAN": 0.27}}, {"form": "E", "Cu_atom_farthest_off_a_site": {"height_A": -0.9, "neighbours_A": {"N": [2.27, 2.37], "Cu": [2.36, 2.38, 2.48, 2.49, 2.55, 2.58, 2.64], "Al": [2.59]}, "next_atom_beyond_those_A": 3.06, "Voronoi_volume_A3": 12.1, "from_the_nearest_Cu_site_A": 1.68, "Bader_charge_e": 0.26}, "host_atoms_well_off_their_sites": 5, "over_the_lowest_form_eV": {"r²SCAN": 0.31}}, {"form": "F", "Cu_atom_farthest_off_a_site": {"height_A": -0.88, "neighbours_A": {"N": [2.21, 2.43], "Cu": [2.35, 2.38, 2.51, 2.53, 2.54, 2.55, 2.65], "Al": [2.62]}, "next_atom_beyond_those_A": 3.09, "Voronoi_volume_A3": 12.1, "from_the_nearest_Cu_site_A": 1.46, "Bader_charge_e": 0.26}, "host_atoms_well_off_their_sites": 5, "over_the_lowest_form_eV": {"r²SCAN": 0.36}}, {"form": "G", "Cu_atom_farthest_off_a_site": {"height_A": -0.86, "neighbours_A": {"N": [2.03], "Cu": [2.39, 2.42, 2.42, 2.51, 2.51, 2.53, 2.53, 2.69]}, "next_atom_beyond_those_A": 2.82, "Voronoi_volume_A3": 11.3, "from_the_nearest_Cu_site_A": 1.4, "Bader_charge_e": 0.22}, "host_atoms_well_off_their_sites": 5, "over_the_lowest_form_eV": {"r²SCAN": 0.38}}], "formation_energy_eV": {"r²SCAN": 0.03, "PBEsol": -0.1, "RPBE": 0.17}, "main_hops": [{"hop": 1, "between_forms": ["C", "B"], "atoms_that_move_A": [["Cu", 1.41], ["Cu", 1.12]], "Cu_at_the_top": {"height_A": -0.96, "neighbours_A": {"N": [1.92]}, "next_atom_beyond_those_A": 2.31, "Voronoi_volume_A3": 14.1, "Bader_charge_e": 0.27}, "top_over_its_two_ends_eV": {"r²SCAN": [0.04, 0.11]}, "top_over_the_lowest_form_eV": {"r²SCAN": 0.25}}, {"hop": 2, "between_forms": ["A", "A"], "atoms_that_move_A": [["Cu", 2.15], ["Cu", 1.53]], "Cu_at_the_top": {"height_A": -0.87, "neighbours_A": {"N": [2.05, 2.65], "Cu": [2.32, 2.33, 2.5, 2.53, 2.65], "Al": [2.66]}, "next_atom_beyond_those_A": 2.83, "Voronoi_volume_A3": 12.9, "Bader_charge_e": 0.29}, "top_over_its_two_ends_eV": {"r²SCAN": [0.32, 0.32]}, "top_over_the_lowest_form_eV": {"r²SCAN": 0.32}}, {"hop": 3, "between_forms": ["G", "A"], "atoms_that_move_A": [["Cu", 0.99], ["Cu", 0.91], ["Cu", 0.84], ["Cu", 0.8]], "Cu_at_the_top": {"height_A": -0.88, "neighbours_A": {"N": [2.11, 2.77], "Cu": [2.37, 2.46, 2.48, 2.51, 2.52, 2.58, 2.73]}, "next_atom_beyond_those_A": 2.81, "Voronoi_volume_A3": 11.9, "Bader_charge_e": 0.27}, "top": "Its higher end, as no barrier was found between the two.", "top_over_its_two_ends_eV": {"r²SCAN": [0.0]}}, {"hop": 4, "between_forms": ["C", "G"], "atoms_that_move_A": [["Cu", 2.44], ["Cu", 2.24], ["Cu", 1.13], ["Cu", 0.82]], "Cu_at_the_top": {"height_A": -0.91, "neighbours_A": {"N": [2.22, 2.6, 2.76], "Cu": [2.37, 2.43, 2.44, 2.52, 2.53, 2.78], "Al": [2.81]}, "next_atom_beyond_those_A": 2.96, "Voronoi_volume_A3": 13.4, "Bader_charge_e": 0.3}, "top_over_its_two_ends_eV": {"r²SCAN": [0.29, 0.13]}}], "lowest_route_along_[-101]": {"highest_hop": 4}, "lowest_route_along_[1-21]": {"highest_hop": 4}}], "result": {"in the perfect crystal": {"carried_in_r²SCAN_by": "the Cu vacancy", "activation_energy_eV": {"r²SCAN": 1.96, "PBEsol": 2.07, "RPBE": 1.69}}, "along [-101]": {"carried_in_r²SCAN_by": "the Cu interstitial"}, "along [1-21]": {"carried_in_r²SCAN_by": "the Cu interstitial"}, "easiest_direction_less_the_perfect_crystal_eV": {"r²SCAN": -1.43, "PBEsol": -1.63, "RPBE": -1.14}, "log10_rates": {"about": "The common logarithm of (kT/h) exp(−E/kT), per second, with that activation energy as E. The prefactor is assumed, and entropies and correlation are left out, so it may be off by a few powers of ten.", "at_100_C": {"easiest direction": {"r²SCAN": 5.7, "PBEsol": 6.9, "RPBE": 5.5, "spread": 1.4}, "perfect crystal": {"r²SCAN": -13.6, "PBEsol": -15.1, "RPBE": -9.9, "spread": 5.2}}, "at_400_C": {"easiest direction": {"r²SCAN": 9.2, "PBEsol": 9.9, "RPBE": 9.0, "spread": 0.9}, "perfect crystal": {"r²SCAN": -1.5, "PBEsol": -2.4, "RPBE": 0.5, "spread": 2.9}}}}, "structures": {"of": "the Cu interstitial, at the interface, relaxed in r²SCAN", "cell_A": [[8.849, 2.1896, 0.0], [-6.3207, 6.5687, 0.0], [0.0, 0.0, 24.7168]], "interface_at_z_A": 12.36, "symbols": "N N N N N N N N N Al Al Al Al Al Al Al Al Al Cu Cu Cu Cu Cu Cu Cu Cu Cu Cu Cu Cu Cu N N N N N N N N N Al Al Al Al Al Al Al Al Al N N N N N N N N N Al Al Al Al Al Al Al Al Al N N N N N N N N N Al Al Al Al Al Al Al Al Al Cu Cu Cu Cu Cu Cu Cu Cu Cu Cu Cu Cu Cu Cu Cu Cu Cu Cu Cu Cu Cu Cu Cu Cu Cu Cu Cu Cu Cu Cu Cu Cu Cu Cu Cu Cu Cu Cu Cu Cu Cu Cu Cu Cu Cu Cu Cu Cu Cu Cu Cu Cu Cu Cu Cu Cu Cu Cu Cu Cu Cu Cu Cu Cu Cu Cu Cu Cu Cu Cu Cu Cu Cu Cu Cu Cu", "lowest_form_A": [[-2.94, 5.58, 20.79], [-0.85, 3.39, 20.79], [-0.0, 6.32, 20.79], [1.27, 1.2, 20.8], [2.1, 4.13, 20.8], [2.95, 7.04, 20.79], [4.22, 1.95, 20.8], [5.05, 4.87, 20.79], [7.16, 2.67, 20.79], [-3.35, 7.28, 21.42], [-1.26, 5.09, 21.43], [-0.41, 8.02, 21.44], [0.83, 2.9, 21.42], [1.68, 5.84, 21.44], [2.53, 8.74, 21.44], [3.79, 3.66, 21.42], [-4.21, 4.38, 21.43], [6.73, 4.37, 21.43], [5.06, 5.32, 23.73], [-5.07, 5.36, 23.77], [-0.0, 0.98, 23.82], [-1.25, 3.17, 23.73], [-2.55, 5.35, 23.73], [2.51, 0.97, 23.88], [1.28, 3.16, 23.88], [0.02, 5.35, 23.77], [-1.28, 7.52, 23.82], [3.79, 3.14, 23.88], [2.55, 5.34, 23.82], [1.26, 7.53, 23.75], [6.32, 3.14, 23.77], [-3.38, 7.25, 13.31], [-1.27, 5.03, 13.27], [-0.41, 7.94, 13.25], [0.83, 2.85, 13.28], [1.71, 5.77, 13.3], [8.85, 2.12, 13.24], [3.79, 3.58, 13.36], [-4.22, 4.33, 13.23], [6.72, 4.29, 13.29], [-2.94, 5.54, 13.82], [-0.87, 3.33, 13.82], [0.0, 6.23, 13.82], [1.27, 1.16, 13.89], [2.1, 4.07, 13.89], [2.95, 6.98, 13.89], [4.22, 1.88, 13.88], [5.04, 4.81, 13.88], [7.15, 2.6, 13.88], [-2.95, 5.55, 15.75], [-0.85, 3.35, 15.75], [0.0, 6.27, 15.75], [1.26, 1.17, 15.79], [2.1, 4.08, 15.79], [2.95, 7.01, 15.78], [4.22, 1.89, 15.79], [5.05, 4.83, 15.78], [7.16, 2.62, 15.78], [-3.37, 7.25, 16.37], [-1.27, 5.06, 16.35], [-0.42, 7.96, 16.38], [0.83, 2.87, 16.38], [1.68, 5.79, 16.37], [2.52, 8.71, 16.39], [3.79, 3.6, 16.38], [4.64, 6.53, 16.38], [6.74, 4.33, 16.37], [-3.37, 7.27, 18.28], [-1.26, 5.08, 18.27], [-0.42, 7.99, 18.28], [0.84, 2.89, 18.29], [1.69, 5.81, 18.28], [2.53, 8.73, 18.29], [3.79, 3.62, 18.29], [4.64, 6.54, 18.28], [6.74, 4.34, 18.28], [-2.94, 5.57, 18.88], [-0.85, 3.38, 18.88], [-0.0, 6.29, 18.88], [1.26, 1.18, 18.89], [2.1, 4.11, 18.89], [2.95, 7.03, 18.89], [4.22, 1.92, 18.89], [5.06, 4.84, 18.88], [7.16, 2.65, 18.89], [6.33, 4.66, 1.12], [-3.8, 4.66, 1.12], [-5.07, 6.84, 1.19], [-0.01, 2.48, 1.17], [-1.27, 4.67, 1.12], [-2.53, 6.84, 1.18], [2.53, 2.47, 1.21], [1.26, 4.68, 1.18], [0.0, 6.85, 1.16], [5.07, 2.46, 1.19], [3.8, 4.67, 1.17], [2.52, 6.86, 1.16], [7.58, 2.47, 1.17], [-1.27, 1.79, 3.21], [-2.53, 3.98, 3.19], [-3.79, 6.16, 3.22], [1.26, 1.79, 3.24], [-0.01, 3.98, 3.21], [-1.26, 6.16, 3.22], [3.8, 1.79, 3.24], [2.53, 3.99, 3.23], [1.26, 6.17, 3.23], [6.32, 1.79, 3.23], [5.06, 3.98, 3.21], [3.8, 6.18, 3.21], [2.52, 8.36, 3.23], [-2.53, 5.48, 5.28], [2.52, 1.1, 5.29], [1.26, 3.3, 5.28], [0.0, 5.48, 5.28], [-1.27, 7.67, 5.29], [3.8, 3.29, 5.28], [2.53, 5.49, 5.28], [1.26, 7.67, 5.29], [6.32, 3.29, 5.28], [5.06, 5.48, 5.28], [-5.06, 5.48, 5.29], [-0.0, 1.1, 5.29], [-1.26, 3.29, 5.28], [-1.27, 4.8, 7.33], [-2.55, 6.99, 7.34], [2.53, 2.61, 7.34], [1.26, 4.81, 7.33], [-0.01, 7.01, 7.34], [5.05, 2.61, 7.34], [3.79, 4.79, 7.34], [2.52, 6.99, 7.36], [7.59, 2.61, 7.35], [6.33, 4.79, 7.33], [-3.8, 4.78, 7.35], [-5.06, 6.98, 7.36], [0.02, 2.61, 7.34], [-0.01, 4.13, 9.39], [-1.29, 6.32, 9.38], [3.8, 1.93, 9.41], [2.49, 4.1, 9.41], [1.2, 6.33, 9.42], [6.33, 1.99, 9.43], [5.06, 4.15, 9.41], [3.74, 6.27, 9.43], [2.52, 8.47, 9.43], [-1.21, 1.95, 9.41], [-2.5, 4.1, 9.38], [-3.78, 6.24, 9.43], [1.3, 1.88, 9.42], [1.1, 3.32, 11.4], [-1.26, 4.93, 11.36], [-1.16, 7.76, 11.41], [3.79, 3.48, 11.42], [2.27, 5.57, 11.43], [1.23, 7.84, 11.5], [-5.1, 5.58, 11.48], [0.03, 1.14, 11.47], [5.1, 5.82, 11.41], [2.67, 1.09, 11.42], [-2.46, 1.52, 11.44]], "top_of_the_easiest_route_A": [[-2.94, 5.58, 20.79], [-0.85, 3.39, 20.79], [-0.0, 6.32, 20.79], [1.27, 1.2, 20.8], [2.1, 4.13, 20.8], [2.95, 7.04, 20.79], [4.22, 1.95, 20.8], [5.05, 4.87, 20.79], [7.16, 2.67, 20.79], [-3.35, 7.28, 21.42], [-1.26, 5.09, 21.43], [-0.41, 8.02, 21.44], [0.83, 2.9, 21.42], [1.68, 5.84, 21.44], [2.53, 8.74, 21.44], [3.79, 3.66, 21.42], [-4.21, 4.38, 21.43], [6.73, 4.37, 21.43], [5.06, 5.32, 23.73], [-5.07, 5.36, 23.77], [-0.0, 0.98, 23.82], [-1.25, 3.17, 23.73], [-2.55, 5.35, 23.73], [2.51, 0.97, 23.88], [1.28, 3.16, 23.88], [0.02, 5.35, 23.77], [-1.28, 7.52, 23.82], [3.79, 3.14, 23.88], [2.55, 5.34, 23.82], [1.26, 7.53, 23.75], [6.32, 3.14, 23.77], [-3.46, 7.32, 13.31], [-1.33, 5.14, 13.28], [-0.48, 8.05, 13.31], [0.76, 2.94, 13.27], [1.62, 5.83, 13.18], [8.79, 2.18, 13.25], [3.74, 3.66, 13.33], [-4.28, 4.4, 13.34], [6.68, 4.39, 13.35], [-3.01, 5.63, 13.9], [-0.92, 3.44, 13.85], [-0.05, 6.35, 13.84], [1.18, 1.25, 13.88], [2.05, 4.13, 13.82], [2.87, 7.05, 13.88], [4.15, 1.96, 13.89], [5.0, 4.87, 13.91], [7.1, 2.69, 13.88], [-3.0, 5.61, 15.79], [-0.89, 3.42, 15.77], [-0.03, 6.33, 15.76], [1.21, 1.22, 15.78], [2.06, 4.14, 15.75], [2.89, 7.06, 15.78], [4.17, 1.95, 15.79], [5.01, 4.87, 15.81], [7.12, 2.68, 15.78], [-3.42, 7.31, 16.39], [-1.3, 5.12, 16.37], [-0.46, 8.03, 16.38], [0.79, 2.93, 16.37], [1.64, 5.83, 16.38], [2.48, 8.76, 16.39], [3.74, 3.65, 16.38], [4.59, 6.58, 16.38], [6.7, 4.39, 16.38], [-3.4, 7.3, 18.29], [-1.28, 5.11, 18.28], [-0.44, 8.02, 18.28], [0.82, 2.92, 18.28], [1.66, 5.84, 18.28], [2.5, 8.76, 18.29], [3.76, 3.65, 18.29], [4.61, 6.57, 18.28], [6.72, 4.38, 18.28], [-2.97, 5.59, 18.88], [-0.87, 3.4, 18.88], [-0.02, 6.32, 18.89], [1.24, 1.21, 18.89], [2.08, 4.13, 18.89], [2.93, 7.05, 18.89], [4.19, 1.95, 18.89], [5.03, 4.87, 18.88], [7.14, 2.67, 18.89], [6.37, 4.59, 1.12], [-3.75, 4.58, 1.12], [-5.03, 6.77, 1.18], [0.04, 2.4, 1.17], [-1.22, 4.6, 1.12], [-2.48, 6.77, 1.16], [2.57, 2.4, 1.21], [1.31, 4.6, 1.18], [0.05, 6.78, 1.15], [5.12, 2.39, 1.18], [3.85, 4.59, 1.17], [2.57, 6.78, 1.16], [7.63, 2.39, 1.16], [-1.18, 1.64, 3.21], [-2.44, 3.83, 3.19], [-3.7, 6.02, 3.21], [1.35, 1.64, 3.23], [0.08, 3.83, 3.21], [-1.18, 6.02, 3.2], [3.88, 1.64, 3.22], [2.61, 3.84, 3.22], [1.35, 6.03, 3.22], [6.41, 1.64, 3.22], [5.15, 3.84, 3.21], [3.88, 6.03, 3.21], [2.61, 8.21, 3.22], [-2.4, 5.27, 5.28], [2.66, 0.89, 5.28], [1.39, 3.08, 5.27], [0.12, 5.27, 5.26], [-1.15, 7.46, 5.26], [3.92, 3.09, 5.27], [2.66, 5.28, 5.27], [1.39, 7.47, 5.26], [6.45, 3.09, 5.27], [5.18, 5.28, 5.29], [-4.92, 5.28, 5.28], [0.13, 0.9, 5.27], [-1.14, 3.08, 5.28], [-1.12, 4.53, 7.34], [-2.38, 6.71, 7.35], [2.69, 2.33, 7.33], [1.42, 4.51, 7.31], [0.16, 6.72, 7.28], [5.24, 2.34, 7.3], [3.95, 4.49, 7.34], [2.7, 6.7, 7.3], [7.78, 2.34, 7.3], [6.5, 4.53, 7.36], [-3.63, 4.52, 7.37], [-4.87, 6.69, 7.35], [0.18, 2.33, 7.33], [0.15, 3.78, 9.36], [-1.01, 6.04, 9.36], [4.05, 1.66, 9.36], [2.63, 3.74, 9.46], [1.42, 5.94, 9.3], [6.6, 1.63, 9.31], [5.3, 3.78, 9.41], [3.94, 5.88, 9.37], [2.77, 8.07, 9.39], [-0.99, 1.58, 9.42], [-2.33, 3.79, 9.49], [-3.53, 5.95, 9.56], [1.5, 1.52, 9.41], [0.53, 2.47, 11.39], [0.5, 5.0, 11.45], [-0.82, 8.02, 11.4], [4.0, 3.74, 11.43], [2.99, 1.33, 11.44], [2.51, 6.26, 11.38], [-3.88, 4.03, 11.46], [1.35, -0.34, 11.58], [6.61, 4.36, 11.42], [7.88, 2.22, 11.39], [4.43, -1.13, 11.44]]}, "run_times": ["search for forms and paths on the learned potential PET-MAD, 2 runs (159 to 161 atoms): 1,405 to 7,044 s each on 16 vCPUs (AMD EPYC, Intel Xeon).", "r²SCAN relaxations of forms, paths and saddles in the DFT code, 43 runs (107 to 161 atoms): 63 to 5,220 s each on 8 vCPUs (AMD EPYC, Intel Xeon).", "search for forms and paths on the learned potential PET-MAD, 20 runs (107 to 161 atoms): 2 to 1,938 s each on 8 vCPUs (AMD EPYC, Intel Xeon).", "r²SCAN single point, with a search for lower electronic states, in the DFT code, 23 runs (109 to 161 atoms): 36 to 56 s each on one H200.", "PBEsol stresses of the perfect crystal, for its lattice, in the DFT code (1 atoms): 4 s on 16 vCPUs (AMD EPYC).", "PBEsol single point, with a search for lower electronic states, in the DFT code, 9 runs (107 to 161 atoms): 20 to 29 s each on one H200.", "RPBE stresses of the perfect crystal, for its lattice, in the DFT code (1 atoms): 5 s on 16 vCPUs (AMD EPYC).", "RPBE single point, with a search for lower electronic states, in the DFT code, 8 runs (107 to 161 atoms): 25 to 39 s each on one H200.", "r²SCAN single point, with a search for lower electronic states, in the DFT code, 2 runs (107 atoms): 398 to 479 s each on 16 vCPUs (AMD EPYC).", "RPBE single point, with a search for lower electronic states, in the DFT code, 2 runs (107 to 108 atoms): 25 to 26 s each on one H100.", "r²SCAN single point, with a search for lower electronic states, in the DFT code (108 atoms): 42 s on one H100.", "PBEsol single point, with a search for lower electronic states, in the DFT code (108 atoms): 26 s on one H100."]}